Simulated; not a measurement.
{"formula": "Y2Ni3GaSn4", "space_group": "P-4m2", "property": "orbital make-up of the electronic states", "method": {"name": "r²SCAN, with Löwdin's projections of the states", "program": "our DFT code", "known_error": "In our tests on 61 crystals, our DFT code and VASP agreed within 0.05 eV on a centre and 1 point on a share nine times in ten, but another choice of orbitals often changes a share by 10 to 60% of itself, and typically moves a centre by 0.1 eV, or by 0.3 for an early metal's d and 0.7 for a metal's p."}, "notes": ["Our DFT code projects the states on free atoms' orbitals, made orthogonal by Löwdin's method, and our own script averages over energy, so counts and shares are approximate.", "A shell's centre is the mean energy of the middle 80% of its filled states, over all its element's atoms, and its marks are the means around their 10% and 90% points. Its count includes its share of the bonds, so a formally empty shell has one too.", "Energies are from the Fermi level, and states are counted down to −12 eV, or −17 for Y 4d, Ga 4s, Ga 4p, Sn 5s and Sn 5p. A shell may have gaps between its marks, so its centre is a mean and needn't be a level. Weight in a distant band can pull a mark far out, and the centre too.", "Densities of states are of both spins, and are converged to about 5%, except beside narrow peaks and in dips. Those at the Fermi level are averaged over about 0.1 eV, so beside a steep edge they take in its tail.", "The rest of the states lies in shells that aren't named, such as most elements' outer s, or in no orbital, as between the atoms. Most metals' empty p shells aren't projected on, so their neighbours' counts and shares take in part of that weight.", "The d shell of Y is wide enough to take in part of the neighbours' states, so its weight in the filled states and at the Fermi level can be too high.", "These states are calculated without spin–orbit coupling, which would split Sn 5p."], "values": {"filled_shells": {"Y 4d": {"electrons_per_atom": 2.1, "centre_eV": -2.48, "lower_mark_eV": -7.1, "upper_mark_eV": -0.4}, "Ni 3d": {"electrons_per_atom": 9.0, "centre_eV": -1.86, "lower_mark_eV": -3.1, "upper_mark_eV": -0.9}, "Ga 4s": {"electrons_per_atom": 1.0, "centre_eV": -7.56, "lower_mark_eV": -10.5, "upper_mark_eV": -3.1}, "Ga 4p": {"electrons_per_atom": 2.3, "centre_eV": -4.22, "lower_mark_eV": -8.7, "upper_mark_eV": -1.1}, "Sn 5s": {"electrons_per_atom": 1.3, "centre_eV": -8.22, "lower_mark_eV": -10.7, "upper_mark_eV": -3.9}, "Sn 5p": {"electrons_per_atom": 3.0, "centre_eV": -3.54, "lower_mark_eV": -7.4, "upper_mark_eV": -1.0}}, "states_at_the_fermi_level_per_eV_per_atom": 0.36, "mean_states_per_eV_per_atom_in_ranges_from_the_fermi_level": {"−1.5 to 0 eV": 0.85, "−0.3 to 0 eV": 0.39, "0 to 0.3 eV": 0.31, "0 to 1.5 eV": 0.35}, "shares_at_the_fermi_level_percent": {"Ni 3d": 31, "Y 4d": 27, "Sn 5p": 26, "Ga 4p": 4, "Sn 5s": 2, "Ga 4s": 1, "the rest": 8}, "states_at_the_fermi_level_per_eV_per_atom_of_its_element": {"Y 4d": 0.49, "Ni 3d": 0.38, "Ga 4s": 0.046, "Ga 4p": 0.14, "Sn 5s": 0.02, "Sn 5p": 0.24}}, "structure": {"cell": {"a": 4.221, "c": 11.06}, "sites": [["Y", "2g", 0, 0.5, 0.257], ["Ni", "1a", 0, 0, 0], ["Ni", "2g", 0, 0.5, 0.6328], ["Ga", "1b", 0.5, 0.5, 0], ["Sn", "1c", 0.5, 0.5, 0.5], ["Sn", "1d", 0, 0, 0.5], ["Sn", "2g", 0, 0.5, 0.8544]], "relaxed_in": "r²SCAN", "starting_structure": "a guess, made by putting other elements into a known structure and scaling its cell"}, "ground_state": {"method": "r²SCAN", "program": "our DFT code", "energy_above_hull_meV_per_atom": 106, "magnetic_order": "none"}, "notes_on_the_results": {"notes": ["Within 1.5 eV of the Fermi level the density of states, per eV and atom and averaged over about 0.1 eV, is highest (1.62) at −1.40 eV. It stays above half of that from −2.28 to −0.83 eV, which reaches beyond those 1.5 eV. Within 1.5 eV of the Fermi level it is lowest (0.25) at +0.95 eV."]}, "run_times": {"this_property": ["Our DFT code, r²SCAN single point with density of states (10 atoms, 324 k-points, 1,536-point k-mesh for the density of states): 30 s on 16 vCPUs (AMD EPYC)."]}}